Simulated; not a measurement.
{"series": "Sn at the Σ5 (310)[001] symmetric tilt boundary of fcc metals", "what_changes": "the host", "about": "These values are gathered from the members' own records, and the series may have further members that aren't given here. A pair of members is compared in the methods that have both. The methods disagree on it if two put it in opposite orders, each by more than any stated margin, and it's otherwise too close to tell if one is within that margin. Signs are counted likewise. A percentage is null where the mean size is within the margin. Agreement between methods doesn't show that they're right.", "quantities": [{"quantity": "segregation energy, in eV: the guest's lowest form at the boundary less its lowest in the bulk, so negative where it's bound", "methods_and_checks": [{"for": ["Ni"], "about": "In our tests on 14 cases in metals, twice the area moved the lowest segregation energy by 0.04 eV on average (6% of the mean size, and at most 0.20 eV), and the change in the work of separation by 0.05 eV on average (5% of the mean size, and at most 0.39 eV). Harder searches on other potentials found a form over 0.05 eV lower, in the bulk or at the boundary, in none of 40 random cases, and on the faces in 1 of 40. This sort missed its lab check, of segregation energies in metals. Differences between guests' enthalpies in one metal were off by 0.43 eV, or 139% of their measured size. The median of three of our higher-energy boundaries stood for a polycrystal. Ours is the lowest site's energy at 0 K, while a measurement is made hot, and averages over many sites."}, {"for": ["Rh", "Ir", "Au"], "about": "r²SCAN relaxations, from a learned potential's search, with the other methods as single points on those structures, scaled to their own lattices. They're at 0 K, with one guest in a small periodic cell. In our tests on 14 cases in metals, twice the area moved the lowest segregation energy by 0.04 eV on average (6% of the mean size, and at most 0.20 eV), and the change in the work of separation by 0.05 eV on average (5% of the mean size, and at most 0.39 eV). Harder searches on other potentials found a form over 0.05 eV lower, in the bulk or at the boundary, in none of 40 random cases, and on the faces in 1 of 40. This sort missed its lab check, of segregation energies in metals. Differences between guests' enthalpies in one metal were off by 0.43 eV, or 139% of their measured size. The median of three of our higher-energy boundaries stood for a polycrystal. Ours is the lowest site's energy at 0 K, while a measurement is made hot, and averages over many sites."}], "members": [{"member": "Ni"}, {"member": "Rh", "r²SCAN": -0.52, "PBEsol": -0.64, "RPBE": -0.53}, {"member": "Ir", "r²SCAN": -1.11, "PBEsol": -1.25, "RPBE": -1.14}, {"member": "Au", "r²SCAN": -0.59, "PBEsol": -0.65, "RPBE": -0.52}]}, {"quantity": "change in the ideal work of separation, in eV for each guest, when the boundary is parted into two free faces, with the guest in its lowest form on or just under either face", "methods_and_checks": [{"for": ["Ni"], "about": "In our tests on 14 cases in metals, twice the area moved the lowest segregation energy by 0.04 eV on average (6% of the mean size, and at most 0.20 eV), and the change in the work of separation by 0.05 eV on average (5% of the mean size, and at most 0.39 eV). Harder searches on other potentials found a form over 0.05 eV lower, in the bulk or at the boundary, in none of 40 random cases, and on the faces in 1 of 40. This sort passed its lab check, of the sign of a guest's effect on cohesion in metals. Most of those measurements are loose, and the size of the change is unchecked."}, {"for": ["Rh", "Ir", "Au"], "about": "r²SCAN relaxations, from a learned potential's search, with the other methods as single points on those structures, scaled to their own lattices. They're at 0 K, with one guest in a small periodic cell. In our tests on 14 cases in metals, twice the area moved the lowest segregation energy by 0.04 eV on average (6% of the mean size, and at most 0.20 eV), and the change in the work of separation by 0.05 eV on average (5% of the mean size, and at most 0.39 eV). Harder searches on other potentials found a form over 0.05 eV lower, in the bulk or at the boundary, in none of 40 random cases, and on the faces in 1 of 40. This sort passed its lab check, of the sign of a guest's effect on cohesion in metals. Most of those measurements are loose, and the size of the change is unchecked."}], "members": [{"member": "Ni"}, {"member": "Rh", "r²SCAN": -1.31, "PBEsol": -1.34, "RPBE": -1.13}, {"member": "Ir", "r²SCAN": -1.98, "PBEsol": -2.01, "RPBE": -1.8}, {"member": "Au", "r²SCAN": -0.52, "PBEsol": -0.47, "RPBE": -0.26}]}]}